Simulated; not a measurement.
{"formula": "TaNb9", "space_group": "P4/mmm", "property": "plasma frequency and Fermi velocity", "method": {"name": "r²SCAN", "program": "The DFT code and BoltzTraP2 26.3.1", "known_error": "In our tests on 28 metals, its plasma frequencies missed the measured ones by 13% in the median and were mostly too high, most of all in the magnets Fe and FeSn, at 1.7 and 2.6 times the measured."}, "notes": ["BoltzTraP2 interpolated the bands from 1890 irreducible k-points. The sums over the Fermi surface are at 300 K, without spin–orbit coupling. The plasma frequency is Drude's, unscreened. All electrons are taken to have one mean free path λ, which isn't calculated. Correlations that make electrons heavier are left out."], "values": {"plasma_frequency_eV": 7.98, "rms_fermi_velocity_1e5_m_per_s": 5.64, "resistivity_times_mean_free_path_1e-16_ohm_m2": 4.66, "lowest_plasma_frequency_eV": 7.45, "highest_plasma_frequency_eV": 8.23, "resistivity_times_mean_free_path_along_best_axis_1e-16_ohm_m2": 4.28, "resistivity_times_mean_free_path_along_worst_axis_1e-16_ohm_m2": 5.67}, "structure": {"cell": {"a": 3.301, "c": 16.536}, "sites": [["Ta", "1a", 0, 0, 0], ["Nb", "1d", 0.5, 0.5, 0.5], ["Nb", "2g", 0, 0, 0.1999], ["Nb", "2g", 0, 0, 0.4], ["Nb", "2h", 0.5, 0.5, 0.1006], ["Nb", "2h", 0.5, 0.5, 0.3]], "relaxed_in": "r²SCAN", "starting_structure": "a guess, made by putting other elements into another crystal's structure, and relaxing or resizing it with learned potentials"}, "ground_state": {"method": "r²SCAN", "program": "dft", "energy_above_hull_meV_per_atom": 2, "magnetic_order": "none"}, "notes_on_the_results": {"notes": ["The plasma frequency is 8.23 eV in the ab plane and 7.45 along c, with a root mean square of 7.98. On their own k-mesh, these sums have 1.38 states per eV and atom at the Fermi level.", "The resistivity times λ is 4.28 × 10⁻¹⁶ Ω m² in the ab plane and 5.67 along c, with a harmonic mean of 4.66."]}, "run_times": {"this_property": ["r²SCAN single point with band energies (10 atoms, 288 k-points, bands at 56 k-points): 17 s on 4 vCPUs (AMD EPYC).", "r²SCAN single point with band energies, 9 runs (10 atoms, 288 k-points): from 9 s (bands at 128 k-points) to 24 s (bands at 759 k-points) on 16 vCPUs (AMD EPYC), summing to 2.4 min.", "BoltzTraP2, band interpolation and Boltzmann transport, 5 runs (10 atoms, 15 bands): from 9 s (128 irreducible k-points) to 35 s (1,890 irreducible k-points) on 4 vCPUs (AMD EPYC), summing to 80 s.", "Together these used 44 vCPU-minutes."]}}